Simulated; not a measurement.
{"reaction": "YCp3 + AlCl3 → YCp2Cl + AlCpCl2", "what": "Exchange of ligands in the gas: Cp on Y changes places with Cl on the Al of AlCl3.", "abbreviations": {"Cp": "cyclopentadienyl, C5H5"}, "about": "One reaction of two uncharged molecules in the gas. The first is a precursor for atomic layer or chemical vapour deposition, a fragment of one or the product of its earlier exchanges, and the other a co-reactant, etchant, by-product or radical that it may meet. Such reactions run where doses overlap, and are only analogues of those on a surface. The reaction was listed by rule, so the same pair may react faster in another way, and its molecules may never have been made. Each is taken as a monomer, though some, such as BH3 and many of Al's, dimerise. Formulas show which atoms are joined, and no multiple bonds.", "method": {"program": "PySCF 2.15.1, in Gaussian basis sets with density fitting. Elements beyond Kr have scalar-relativistic core potentials, and lighter ones no relativity.", "search": "The learned potential OrbMol-v2 searched each molecule's shapes, conformers and spins. It sought the path from random guesses with the bonds half made, and by drawing the free molecules together, and followed each saddle down on both sides. Isomers of one complex are taken to interconvert freely.", "structures": "The lowest few forms of each molecule and the lowest path's saddles were relaxed in ωB97X-D3(BJ), in def2-TZVP with def2-SVP on C and H. So were that path's intermediates, and the reactants' complex and the deepest one where the potential binds them by over 34 kJ/mol, in one whole spin. That functional also gave the harmonic vibrations (by finite differences), the dipoles, the Mayer bond orders and the Hirshfeld charges, whose free atoms are spherical, spin-restricted Hartree–Fock ones.", "energies": "Single points on those structures in def2-TZVPD, with no counterpoise correction. ωB97M-V is the main method, and each molecule has the spin that is lowest in it. Open shells are unrestricted, and so is a singlet saddle, pair's complex or molecule with a partly filled d shell, where ωB97X-D3(BJ) finds that lower. Those states were tested for stability only in that functional, from which the others start. The d⁰ molecules of Cr, Ru and Os were tested too, unless a doubt says otherwise, but are taken as open shells only where all four functionals prefer that by 8 kJ/mol or more, since exact exchange favours it. Other singlet molecules are restricted and untested. r²SCAN has no exact exchange, and usually puts barriers too low. Spin–orbit coupling is left out, but for the levels of free O, OH and halogen atoms, which are from separate first-order PBE0 runs in our DFT code.", "thermal_terms": "Ideal gases at 1 bar, of rigid rotors with unscaled harmonic vibrations, each in one conformer. The entropy of modes under about 100 cm⁻¹ is damped by Grimme's formula. All the methods share these terms.", "rates": "Transition-state theory from the free reactants over each saddle, with Eckart's tunnelling. That is in series with their meeting, as hard spheres 5 Å across, and with the products' parting, by detailed balance with such a meeting (or for a single product, with its falling apart at kT/h). They're forward rates, in the limit of high pressure, with any complex in a steady state. An error of 10 kJ/mol changes one eightfold at 300 °C. The shared entropies' error can be tenfold too, and isn't in the spread."}, "known_errors": ["Against measurements on small molecules, ωB97M-V missed three of our five marks. Its reaction enthalpies are off by 7 kJ/mol on average (8%) in 27 cases with no transition metal, which passed, and by 20 (24%) in 14 with one, which missed. Its 16 rates of abstraction are off threefold on average, which passed. Its 12 other rates are off twentyfold, and their changes between like cases by 106%, which missed. The worst are its only two of transition metals: Ti(NMe2)4 with NH3 is ten million times too slow, for no known reason, and Fe(CO)4 with H2, which changes spin, 20,000 times too fast. Its 20 activation energies are off by 7 kJ/mol (42%), which missed. In that order CCSD(T), which lacks that Ti case, is off by 6%, 16%, elevenfold, eightfold and 21%. Four more cases have no calculated rate. Nearly all the rates are of silanes and germanes, and none is of Mo, W, Ru, Rh or Ir, nor of an exchange between centres, a silylation, an addition to an oxo or a transfer of O.", "In 47 random cases with a rate, most of them small, a separate search from other random starts gave one over ten times higher in 1 (2%), by 300,000 times, and over ten times lower in 2.", "DFT refines only the potential's lowest saddle for a stage, unless that fails. "], "molecules": {"YCp3": {"spin": "singlet", "reacting_bonds": ["Y–C 2.64 Å, order 0.29; summed over that group's 5 donor atoms, 1.49"], "charges_e": ["Y +0.56"], "dipole_D": 0.02, "symmetry_number": 3}, "AlCl3": {"spin": "singlet", "reacting_bonds": ["Al–Cl 2.07 Å, order 1.27"], "charges_e": ["Al +0.54"], "dipole_D": 0.0, "symmetry_number": 6}, "YCp2Cl": {"spin": "singlet", "reacting_bonds": ["Y–Cl 2.50 Å, order 0.95"], "charges_e": ["Y +0.59"], "dipole_D": 3.57, "symmetry_number": 1}, "AlCpCl2": {"spin": "singlet", "reacting_bonds": ["Al–C 2.19 Å, order 0.47; summed over that group's 5 donor atoms, 2.18"], "charges_e": ["Al +0.46"], "dipole_D": 4.17, "symmetry_number": 1}}, "reaction_enthalpy_at_298_K_kJ_mol": {"ωB97M-V": 6.4, "PW6B95-D3(BJ)": 3.4, "PBE0-D3(BJ)": -4.8, "r²SCAN-D4": 0.8, "range": "11.2 kJ/mol, of values near zero", "signs": "differ"}, "of_which_zero_point_kJ_mol": -1.2, "ωB97M-V_reaction_free_energy_at_1_bar_kJ_mol": {"100 °C": -15.2, "200 °C": -20.4, "300 °C": -25.4, "400 °C": -30.4}, "paths": [{"whole_spin": "singlet", "tries": 100, "path": "The lowest found. A lower one may exist.", "stages": [{"no_barrier": "On the potential the free reactants can fall together into an intermediate with both the old and the new bonds with no barrier. ωB97X-D3(BJ) single points at 22 places on that approach, from +7 to -151 kJ/mol over those molecules in their lowest spins, show none over 4 kJ/mol, though one between two of them wouldn't show, and that functional and basis tend to bind more than ωB97M-V does."}, {"no_barrier": "On the potential the free products can fall together into an intermediate with both the old and the new bonds with no barrier. ωB97X-D3(BJ) single points at 23 places on that approach, from +7 to -146 kJ/mol over those molecules in their lowest spins, show none over 4 kJ/mol, though one between two of them wouldn't show, and that functional and basis tend to bind more than ωB97M-V does."}], "lowest_complexes_found": [{"what": "the products' complex", "enthalpy_over_the_free_reactants_at_298_K_kJ_mol": {"ωB97M-V": -138.0, "PW6B95-D3(BJ)": -142.9, "PBE0-D3(BJ)": -145.2, "r²SCAN-D4": -135.0, "range": "10.2 kJ/mol, 7% of their mean size", "signs": "agree"}, "entropy_at_298_K_J_mol_K": -155.3, "parting": ["Y–C 4.95 Å, order 0.00", "Al–Cl 2.30 Å, order 0.64"], "forming": ["Y–Cl 2.67 Å, order 0.50", "Al–C 2.23 Å, order 0.47; summed over that group's 5 donor atoms, 2.21"], "other_bonds_between_the_two": ["Y–Cl 2.67 Å, order 0.49"], "charge_on_the_first_reactants_atoms_e": 0.16}, {"what": "an intermediate with both the old and the new bonds", "enthalpy_over_the_free_reactants_at_298_K_kJ_mol": {"ωB97M-V": -126.5, "PW6B95-D3(BJ)": -123.4, "PBE0-D3(BJ)": -134.1, "r²SCAN-D4": -129.4, "range": "10.7 kJ/mol, 8% of their mean size", "signs": "agree"}, "entropy_at_298_K_J_mol_K": -166.5, "parting": ["Y–C 2.66 Å, order 0.32; summed over that group's 5 donor atoms, 0.49", "Al–Cl 2.22 Å, order 0.74"], "forming": ["Y–Cl 2.67 Å, order 0.49", "Al–C 2.03 Å, order 0.70; summed over that group's 5 donor atoms, 0.91"], "charge_on_the_first_reactants_atoms_e": 0.21}, {"what": "the reactants' complex", "enthalpy_over_the_free_reactants_at_298_K_kJ_mol": {"ωB97M-V": -90.6, "PW6B95-D3(BJ)": -90.9, "PBE0-D3(BJ)": -95.2, "r²SCAN-D4": -91.1, "range": "4.6 kJ/mol, 5% of their mean size", "signs": "agree"}, "entropy_at_298_K_J_mol_K": -167.0, "parting": ["Y–C 2.70 Å, order 0.26; summed over that group's 5 donor atoms, 1.14", "Al–Cl 2.11 Å, order 1.15"], "forming": ["Y–Cl 5.71 Å, order 0.00", "Al–C 2.16 Å, order 0.46; summed over that group's 5 donor atoms, 0.60"], "charge_on_the_first_reactants_atoms_e": 0.38}]}], "rates": {"no_saddle": "The methods enter only by the reaction's free energy, so their agreement says nothing of the rate's error.", "°C": [100, 200, 300, 400], "log10_rate_constant_cm3_per_molecule_and_s": {"hard spheres": [-9.6, -9.6, -9.5, -9.5]}, "ωB97M-V_log10_chance_per_collision": [0.0, 0.0, 0.0, 0.0], "ωB97M-V_limited_at_300_°C_by": "the reactants' meeting, so this is only a ceiling, and the need to line up can make the real rate far lower"}, "doubts": ["Some of these results are doubtful; see the notes after them."], "notes_on_the_results": {"doubts": ["At 100 °C and 1 bar a complex's free energy in ωB97M-V is 64 kJ/mol under both the free reactants' and the products'. So once collisions have cooled it the pair can be held there, and the products may come far more slowly than this rate, which counts only free reactants."]}, "run_times": ["search over shapes, conformers and spins, with the learned potential OrbMol-v2 (31 atoms): 227 s on 16 vCPUs (AMD EPYC).", "ωB97X-D3(BJ) relaxations and vibrations, and single points in four functionals, in PySCF (31 atoms): 5,385 s on 16 vCPUs (AMD EPYC).", "search over shapes, conformers and spins, with the learned potential OrbMol-v2, 3 runs (4 to 22 atoms): 13 to 114 s each on 4 vCPUs (AMD EPYC, Intel Xeon).", "ωB97X-D3(BJ) relaxations and vibrations, and single points in four functionals, in PySCF (4 atoms): 68 s on 4 vCPUs (AMD EPYC).", "ωB97X-D3(BJ) relaxations and vibrations, and single points in four functionals, in PySCF, 2 runs (13 to 22 atoms): 547 to 2,425 s each on 8 vCPUs (AMD EPYC).", "search for a reaction's path, with the learned potential OrbMol-v2 (35 atoms): 1,976 s on 16 vCPUs (Intel Xeon).", "ωB97X-D3(BJ) single points along a path, in PySCF, 2 runs (35 atoms): 1,241 to 1,327 s each on 32 vCPUs (AMD EPYC, Intel Xeon).", "ωB97X-D3(BJ) relaxation of a complex, its vibrations, and single points in four functionals, in PySCF, 3 runs (35 atoms): 8,408 to 15,766 s each on 32 vCPUs (AMD EPYC, Intel Xeon)."]}